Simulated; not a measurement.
{"formula": "RbHIF7", "space_group": "P-1", "property": "elastic stiffness", "method": {"name": "r²SCAN, from the stresses under strains of about 1% with the atoms relaxed, at 0 K", "program": "dft", "known_error": "In our tests of r²SCAN on semiconductors and insulators without moments, the bulk modulus was typically 6% from the measured one (167 crystals), and the shear modulus 4%, mostly too high (57)."}, "notes": ["The constants are the independent ones, in Voigt's notation, with x along a and y in the plane of a and b.", "The first three moduli are a polycrystal's, as Hill's means of Reuss's and Voigt's bounds, and they give the sound speeds and the Debye temperature. The hydrostatic bulk modulus is a single crystal's, in the limit of zero pressure. The minimum conductivity is Cahill's estimate of what vibrations alone would carry in the same solid fully disordered, at high temperature, and isn't the crystal's.", "An elastically stable crystal can still have unstable vibrations.", "The values leave out spin–orbit coupling.", "The remaining notes are on the crystal's structure and ground state.", "The gap of a halide in r²SCAN is typically 25 to 35% too narrow, by our tests.", "With spin–orbit coupling a gap in r²SCAN is usually too narrow, so it needn't be nearer the real one than the gap without."], "structure": {"cell": {"a": 5.12, "b": 7.986, "c": 8.152, "alpha": 110.05, "beta": 105.22, "gamma": 92.75}, "sites": [["Rb", "2i", 0.1573, 0.3304, 0.2337], ["H", "2i", 0.1906, 0.7081, 0.5563], ["I", "2i", 0.3086, 0.1502, 0.7447], ["F", "2i", 0.0498, 0.8382, 0.5275], ["F", "2i", 0.117, 0.3406, 0.8565], ["F", "2i", 0.2131, 0.0325, 0.8995], ["F", "2i", 0.2797, 0.611, 0.5902], ["F", "2i", 0.4001, 0.9936, 0.2865], ["F", "2i", 0.4239, 0.7247, 0.0319], ["F", "2i", 0.4972, 0.3181, 0.6775]], "relaxed_in": "r²SCAN", "starting_structure": "a guess, made by putting other elements into another crystal's structure, and relaxing or resizing it with learned potentials"}, "values": {"bulk_modulus_GPa": 17.1, "shear_modulus_GPa": 7.7, "young_modulus_GPa": 20.0, "poisson_ratio": 0.31, "elastically_stable": true, "elastic_constants_GPa": {"C11": 26.2, "C12": 10.8, "C13": 12.9, "C22": 29.9, "C23": 12.1, "C33": 28.8, "C44": 6.0, "C55": 8.5, "C66": 9.0, "C14": -1.9, "C15": 3.1, "C16": -0.6, "C24": 0.4, "C25": 1.4, "C26": 0.2, "C34": 0.7, "C35": 0.9, "C36": -0.5, "C45": 0.3, "C46": 0.9, "C56": -1.1}, "density_g_per_cm3": 3.85, "hydrostatic_bulk_modulus_GPa": 16.9, "bulk_modulus_bounds_GPa": [16.9, 17.4], "shear_modulus_bounds_GPa": [7.3, 8.0], "universal_anisotropy_index": 0.47, "bulk_over_shear_modulus": 2.24, "young_moduli_along_x_y_z_GPa": [17.6, 23.3, 20.2], "linear_compressibilities_along_x_y_z_per_TPa": [24.6, 18.6, 16.2], "longitudinal_sound_speed_km_per_s": 2.66, "transverse_sound_speed_km_per_s": 1.41, "mean_sound_speed_km_per_s": 1.58, "debye_temperature_K": 190, "minimum_lattice_thermal_conductivity_W_per_m_K": 0.5}, "ground_state": {"method": "r²SCAN", "program": "dft", "energy_above_hull_meV_per_atom": 0, "magnetic_order": "none"}, "run_times": {"this_property": ["r²SCAN relaxation in a fixed cell for the elastic constants, 13 runs (20 atoms, 80 k-points): from 20 s (6 steps) to 2.3 min (8 steps) on 16 vCPUs (Intel Xeon), summing to 10 min."]}}